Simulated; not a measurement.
{"material": "Fm-3m Pd(111) on P-3m1 MgI₂(0001)", "family": "metals on semiconductors and insulators", "design": {"substrate": "MgI2", "film": "Pd", "fit": 1}, "method": "One abrupt interface between two stoichiometric slabs in vacuum, at 0 K, with the film strained to the substrate. Indices are on the axes of each space group's standard setting. Each crystal was relaxed beforehand in r²SCAN+rVV10 in VASP. The learned potential PET-MAD ranked its faces and endings, and with D3 chose the arrangement, and but for magnetic metals and some other magnets set the film's thinning and inner displacements and each slab's far face, which DFT holds as they are. r²SCAN+rVV10 in our DFT code (PAW, 480 eV, dipole correction) relaxed up to 6 Å on each side of the interface, and the same atoms of each slab alone, for up to three pairs of endings. The values are those of the pair with the highest work of separation less the cost of its two cuts, which is the potential's less what the bare slabs gain in DFT. Band edges are those of the unstrained bulk crystals in HSE06, plus any spin–orbit shift from r²SCAN in VASP, lined up by the atoms' potentials in each slab's middle, and followed to the interface along any field there.", "check_against_measurements": {"summary": "The barriers were compared with published measurements on 249 pairs, whatever face was measured and with a pair's two barriers related by its measured gap, and were 0.45 eV off for electrons and 0.53 for holes (root mean square), with the largest misses on wide gaps. Their differences between two substrates under one metal beat predicting none, though for electrons only narrowly without the gaps of over 5 eV, but those between two metals on one substrate didn't: they were 0.44 eV off against 0.38, though 70% of those measured at 0.2 eV or more had the right sign. The works were compared with those of 62 pairs, mostly from liquid drops on ceramics or glass and then raised by 28% (the median by which the solid metals' calculated surface energies exceed their liquids' measured surface tensions), and were 0.76 J/m² too high on average, most of all on nitrides, SiC and diamond, and their differences were worse than predicting none (1.04 against 0.54 J/m²). The dipole is unchecked. Where two metals' barriers were calculated to differ by 0.65 eV or more, the measured difference was typically a third of that, so a ranking of metals is the calculation's, and may not hold in real contacts. The 25 electron barriers that were calculated at 0.6 eV or less, with 1.5 eV or more for holes, were 0.5 eV too low on average. About a fifth of the library was added after this comparison: most of its magnets, ordered alloys and semimetals, every crystal of over 24 atoms, and those with Pr, Nd or a noble gas. Eleven electron barriers with those metals, seven of them Cr's, were then 0.77 eV off, or 0.43 without Cr on BN, which was 2.2 eV too low. Three more were stopped unfinished.", "properties": {"electron barrier": {"bar": "missed, with an error in a change of substrate of 0.63 eV, against a bar of 0.40 and 1.31 for predicting no change", "least_change_taken_as_resolved": "0.65 eV"}, "hole barrier": {"bar": "missed, with an error in a change of substrate of 0.80 eV, against a bar of 0.40 and 1.71 for predicting no change", "least_change_taken_as_resolved": "0.8 eV"}}, "failed": {"a barrier's change between two metals on one substrate": "an error of 0.44 eV, against a bar of 0.40 and 0.38 for predicting no change", "work of separation": "an error in a change of 1.04 J/m², against a bar of 0.45 and 0.54 for predicting no change"}}, "known_limit": "Against measurements of liquid metals on crystals with a gap, this method's works of separation did worse than predicting no change. They are those of ideal, clean faces, and can be many times the measured ones, above all on diamond, SiC and nitrides.", "warnings": ["Nothing tests how far the two crystals would react in time, or whether this interface could be grown. Other faces, endings or oxygen contents can give very different values."], "substrate": {"formula": "MgI2", "space_group": "P-3m1", "lattice_lengths_A": [4.155, 4.155, 6.869], "face": "(0001)", "cells_in_the_ending": 1, "outer_planes_before_relaxing": "I, Mg at 1.7 Å", "on_the_relaxed_bare_face": "each element's outermost atom lies at a depth of 0.0 Å for I and 1.7 Å for Mg", "hse06_gap_eV": 4.14, "r2scan_rvv10_gap_without_spin_orbit_coupling_eV": 4.08, "spin_orbit_coupling_included": true, "bare_ionisation_energy_eV": 6.64, "bare_electron_affinity_eV": 2.5}, "film": {"formula": "Pd", "space_group": "Fm-3m", "lattice_lengths_A": [3.897, 3.897, 3.897], "face": "(111)", "cells_in_the_ending": 1, "outer_planes_before_relaxing": "Pd, Pd at 2.3 Å", "note": "The lattice lengths are the unstrained crystal's, and the bare levels the strained film's.", "bare_work_function_eV": 5.32}, "fit": "9 cells of Pd(111) on 4 of MgI₂(0001), with [01-1] along [11-20], in 59.8 Å² and 90 atoms; the film is strained by +0.5% and +0.5% in the plane and −0.3% along its normal", "values": {"electron_barrier_eV": 1.4, "hole_barrier_eV": 2.73, "work_of_separation_J_per_m2": 0.69, "shortest_distance_across_A": 2.73, "interface_dipole_eV": 1.42}, "standard_errors": {}, "definitions": {"electron_barrier_eV": "The substrate's conduction edge less the Fermi level.", "hole_barrier_eV": "The Fermi level less the substrate's valence edge.", "work_of_separation_J_per_m2": "The energy to part the interface into two relaxed slabs, with the film still strained.", "shortest_distance_across_A": "The shortest distance between an atom of the substrate and one of the film.", "interface_dipole_eV": "How far joining raises the film's levels against the substrate's, from where a common vacuum level puts them."}, "search": ["the learned potential PET-MAD, with D3's dispersion, relaxed 32 placings, and has a work of separation of 0.69 J/m² for this one", "MgI₂ ends, before relaxing and in one cell of its face, in I, Mg at 1.7 Å"], "other_endings": [], "bonding": "shortest distance across 2.73 Å (Pd–I, the film's atom first); contacts within 1.17 times their covalent radii and 0.7 Å of both atoms' shortest: Pd–I 11.7 per nm² at 2.73–3.22 Å", "structure": {"cell_A": [[8.311, 0.0, 0.0], [-4.155, 7.197, 0.0], [0.0, 0.0, 44.8]], "symbols": "I Mg I I Mg I I Mg I I Mg I I Mg I I Mg I I Mg I I Mg I I Mg I I Mg I I Mg I I Mg I Pd Pd Pd Pd Pd Pd Pd Pd Pd Pd Pd Pd Pd Pd Pd Pd Pd Pd Pd Pd Pd Pd Pd Pd Pd Pd Pd Pd Pd Pd Pd Pd Pd Pd Pd Pd Pd Pd Pd Pd Pd Pd Pd Pd Pd Pd Pd Pd Pd Pd Pd Pd Pd Pd", "substrate_atoms": 36, "positions_from_the_learned_potential_A": [[2.07, 1.2, 7.02], [4.15, 7.19, 8.67], [-0.0, 2.39, 10.33], [2.08, 1.2, 13.85], [0.0, 0.0, 15.52], [-0.0, 2.4, 17.18], [2.08, 1.19, 20.68], [4.14, 7.18, 22.28], [-0.01, 2.4, 23.94], [-0.0, 4.79, 7.02], [6.23, 3.59, 8.67], [-2.08, 5.99, 10.33], [-0.0, 4.8, 13.85], [-2.08, 3.6, 15.52], [-2.08, 6.0, 17.18], [0.01, 4.79, 20.65], [6.24, 3.59, 22.26], [-2.07, 5.97, 23.95], [6.23, 1.2, 7.02], [-0.0, 7.19, 8.67], [4.15, 2.39, 10.33], [6.23, 1.2, 13.85], [-0.0, 7.2, 15.52], [4.16, 2.4, 17.18], [6.23, 1.18, 20.66], [0.01, 7.18, 22.29], [4.18, 2.4, 23.97], [4.15, 4.79, 7.02], [2.07, 3.59, 8.67], [2.07, 5.99, 10.33], [4.16, 4.8, 13.85], [2.08, 3.6, 15.52], [2.08, 6.0, 17.18], [4.15, 4.79, 20.66], [2.07, 3.6, 22.28], [2.07, 5.98, 23.98], [1.0, 2.12, 37.78], [1.01, 3.72, 35.54], [1.0, 5.32, 33.33], [1.0, 2.12, 31.11], [1.0, 3.72, 28.88], [-0.38, 2.91, 26.61], [2.39, 4.52, 37.78], [2.39, 6.12, 35.54], [6.54, 0.52, 33.33], [2.38, 4.52, 31.11], [2.39, 6.12, 28.92], [1.01, 5.33, 26.64], [3.77, 6.92, 37.78], [-0.38, 1.32, 35.54], [-0.38, 2.92, 33.33], [3.77, 6.92, 31.12], [-0.38, 1.32, 28.9], [6.54, 0.52, 26.66], [3.77, 2.12, 37.78], [3.78, 3.72, 35.54], [3.77, 5.32, 33.33], [3.77, 2.12, 31.11], [3.77, 3.72, 28.9], [2.38, 2.92, 26.66], [5.16, 4.52, 37.78], [-3.15, 6.12, 35.54], [1.0, 0.52, 33.33], [5.16, 4.52, 31.1], [-3.15, 6.12, 28.9], [3.77, 5.32, 26.67], [-1.77, 6.92, 37.78], [2.39, 1.32, 35.54], [2.39, 2.92, 33.33], [-1.77, 6.92, 31.11], [2.38, 1.32, 28.91], [1.0, 0.52, 26.66], [6.54, 2.12, 37.78], [-1.76, 3.72, 35.54], [-1.77, 5.32, 33.33], [6.54, 2.13, 31.1], [-1.77, 3.72, 28.85], [5.15, 2.91, 26.61], [-0.38, 4.52, 37.78], [-0.38, 6.12, 35.54], [3.77, 0.52, 33.33], [-0.39, 4.52, 31.09], [-0.38, 6.12, 28.89], [-1.77, 5.33, 26.61], [1.0, 6.92, 37.78], [5.16, 1.32, 35.54], [5.16, 2.92, 33.33], [1.0, 6.92, 31.11], [5.16, 1.32, 28.9], [3.77, 0.52, 26.67]], "relaxed_positions_A": [[2.07, 1.2, 7.02], [4.15, 7.19, 8.67], [-0.0, 2.39, 10.33], [2.08, 1.2, 13.85], [0.0, 0.0, 15.52], [0.0, 2.4, 17.18], [2.09, 1.19, 20.67], [4.15, 7.18, 22.32], [-0.0, 2.4, 23.97], [-0.0, 4.79, 7.02], [6.23, 3.59, 8.67], [-2.08, 5.99, 10.33], [0.0, 4.8, 13.85], [-2.08, 3.6, 15.52], [-2.08, 6.0, 17.18], [0.01, 4.8, 20.66], [6.23, 3.59, 22.31], [-2.07, 5.99, 23.99], [6.23, 1.2, 7.02], [-0.0, 7.19, 8.67], [4.15, 2.39, 10.33], [6.23, 1.2, 13.85], [0.0, 7.2, 15.52], [4.16, 2.4, 17.18], [6.23, 1.19, 20.66], [0.01, 7.19, 22.33], [4.16, 2.39, 24.02], [4.15, 4.79, 7.02], [2.07, 3.59, 8.67], [2.07, 5.99, 10.33], [4.16, 4.8, 13.85], [2.08, 3.6, 15.52], [2.08, 6.0, 17.18], [4.15, 4.79, 20.66], [2.08, 3.61, 22.33], [2.08, 5.99, 24.03], [0.94, 2.16, 37.8], [0.95, 3.75, 35.56], [0.94, 5.35, 33.34], [0.99, 2.13, 31.12], [1.0, 3.72, 28.89], [-0.36, 2.9, 26.63], [2.33, 4.55, 37.8], [2.33, 6.15, 35.56], [6.48, 0.55, 33.34], [2.37, 4.52, 31.13], [2.39, 6.11, 28.92], [1.02, 5.31, 26.63], [3.71, 6.95, 37.8], [-0.44, 1.35, 35.56], [-0.44, 2.95, 33.34], [3.76, 6.93, 31.13], [-0.38, 1.32, 28.91], [6.55, 0.51, 26.66], [3.71, 2.16, 37.8], [3.72, 3.75, 35.56], [3.71, 5.35, 33.34], [3.76, 2.13, 31.13], [3.78, 3.71, 28.91], [2.4, 2.91, 26.67], [5.1, 4.55, 37.8], [-3.21, 6.15, 35.56], [0.94, 0.55, 33.34], [5.15, 4.52, 31.12], [-3.14, 6.11, 28.92], [3.78, 5.31, 26.67], [-1.83, 6.95, 37.8], [2.33, 1.35, 35.56], [2.33, 2.95, 33.34], [-1.78, 6.92, 31.13], [2.39, 1.32, 28.92], [1.01, 0.51, 26.67], [6.48, 2.16, 37.8], [-1.82, 3.75, 35.56], [-1.83, 5.35, 33.34], [6.53, 2.13, 31.12], [-1.77, 3.71, 28.86], [5.16, 2.91, 26.63], [-0.44, 4.55, 37.8], [-0.44, 6.15, 35.56], [3.71, 0.55, 33.34], [-0.4, 4.52, 31.11], [-0.38, 6.11, 28.9], [-1.76, 5.32, 26.63], [0.94, 6.95, 37.8], [5.1, 1.35, 35.56], [5.1, 2.95, 33.34], [0.99, 6.92, 31.13], [5.16, 1.32, 28.91], [3.78, 0.51, 26.67]], "largest_force_eV_per_A": 0.007}, "run_times": ["structure search with the learned potential PET-MAD and D3 (90 atoms): 88 s on 16 vCPUs (Intel Xeon).", "r²SCAN+rVV10 potentials and edges of a bulk crystal in our DFT code (3 atoms): 5 s on 16 vCPUs (AMD EPYC).", "HSE06 band edges of a bulk crystal in our DFT code (3 atoms): 6 s on 16 vCPUs (AMD EPYC).", "r²SCAN+rVV10 relaxation of a slab in our DFT code, 3 runs (36 to 90 atoms): 23 to 182 s each on 16 vCPUs (Intel Xeon).", "r²SCAN+rVV10 single point of a slab in our DFT code, 3 runs (36 to 90 atoms): 113 to 507 s each on 16 vCPUs (Intel Xeon)."]}